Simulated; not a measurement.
{"formula": "La10NiSb5", "space_group": "Pmc2_1", "property": "Bader charges", "method": {"name": "r²SCAN+rVV10, with Bader's analysis of the density", "program": "our DFT code", "known_error": "In our tests on over 100 crystals, our DFT code's and VASP's mean charges of an element differed by 0.01 e in the median, and by about 0.3 e at most, in perchlorates, where our DFT code's match a calculation with all the electrons."}, "notes": ["Sites are numbered by element in the order of the structure's list, and are given only where an element's atoms differ by 0.05 e or more.", "A Bader charge is not an oxidation state: in a salt it's usually smaller, and in an alloy it also counts how the atoms share the space.", "Our own script averages the atoms' charges, and gives any maximum of the density on a bond between two like atoms of a non-metal or metalloid to those atoms.", "Electrons between the atoms, as in an electride, count as an atom's unless the density has a maximum there.", "The values leave out spin–orbit coupling."], "caution": "The crystal's structure or ground state is in some doubt; see the notes after the results.", "values": {"mean_charges_e": {"La": 1.08, "Ni": -1.81, "Sb": -1.8}, "charges_of_unlike_sites_e": {"La1": 1.25, "La2": 0.87, "La3": 1.15, "La4": 1.18, "La5": 0.95, "La6": 1.33, "La7": 1.04, "La8": 1.0, "Sb1": -1.82, "Sb2": -1.77, "Sb3": -1.81}, "mean_basin_volumes_Å3": {"La": 27.1, "Ni": 28.2, "Sb": 41.3}}, "structure": {"cell": {"a": 9.575, "b": 8.357, "c": 12.644}, "sites": [["La", "2a", 0, 0.1021, 0], ["La", "2a", 0, 0.2092, 0.2985], ["La", "2a", 0, 0.3724, 0.6042], ["La", "2b", 0.5, 0.0976, 0.0157], ["La", "2b", 0.5, 0.2645, 0.2957], ["La", "2b", 0.5, 0.416, 0.5758], ["La", "4c", 0.1938, 0.4494, 0.8625], ["La", "4c", 0.2756, 0.058, 0.738], ["Ni", "2a", 0, 0.1746, 0.7853], ["Sb", "2b", 0.5, 0.3326, 0.821], ["Sb", "4c", 0.2419, 0.3257, 0.124], ["Sb", "4c", 0.2554, 0.176, 0.4734]], "relaxed_in": "r²SCAN+rVV10", "starting_structure": "a guess, made by putting other elements into another crystal's structure, and relaxing or resizing it with learned potentials"}, "ground_state": {"method": "r²SCAN+rVV10", "program": "our DFT code", "energy_above_hull_meV_per_atom": 19, "magnetic_order": "ferromagnetic", "kind_of_order_is_decided_in_this_method": false}, "notes_on_the_results": {"notes": ["The remaining notes are on the crystal's structure and ground state.", "The magnetic order is undecided, since the lowest states are too close to rank with confidence. DFT often gives a metal weak moments that the real one lacks, so this one's may not be real."]}, "run_times": {"this_property": ["Our DFT code, r²SCAN+rVV10 single point with Bader charges, with its SCF unconverged (32 atoms, 96 k-points, spin-polarised): 61 min on 16 vCPUs (Intel Xeon).", "Our DFT code, r²SCAN+rVV10 single point with Bader charges (32 atoms, 96 k-points, spin-polarised): 69 min on 32 vCPUs (Intel Xeon).", "Together these used 53 vCPU-hours."]}}